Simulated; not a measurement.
{"material": "Cmc2₁ SrBi₂Ta₂O₉(100) on I-42m Ag₂ZnSnS₄(001)", "family": "junctions of semiconductors and insulators", "design": {"substrate": "Ag2ZnSnS4", "film": "SrBi2Ta2O9", "fit": 1}, "method": "One abrupt interface between two stoichiometric slabs in vacuum, at 0 K, with the film strained to the substrate. Indices are on the axes of each space group's standard setting. Each crystal was relaxed beforehand in r²SCAN+rVV10 in VASP. The learned potential PET-MAD ranked its faces and endings, and with D3 chose the arrangement, and but for magnetic metals and some other magnets set the film's thinning and inner displacements and each slab's far face, which DFT holds as they are. r²SCAN+rVV10 in our DFT code (PAW, 480 eV, dipole correction) relaxed up to 6 Å on each side of the interface, and the same atoms of each slab alone, for up to three pairs of endings. The values are those of the pair with the highest work of separation less the cost of its two cuts, which is the potential's less what the bare slabs gain in DFT. Band edges are those of the unstrained bulk crystals in HSE06, plus any spin–orbit shift from r²SCAN in VASP, lined up by the atoms' potentials in each slab's middle, and followed to the interface along any field there.", "check_against_measurements": {"summary": "The valence offsets were compared with published measurements on 103 pairs, whatever face was measured, and the conduction offsets on 40, many of them derived from measured gaps. They were 0.91 and 0.93 eV off (root mean square). Half of the valence offsets were within 0.38 eV, but 19 missed by over 1 eV, and the worst by 3.9 eV. Sorted afterwards, those with a face that is said to be made neutral by a partly filled plane, or with a warning of a field, did no better than predicting no change, and those with a gap of over 6 eV were about 1.2 eV off. The work and the dipole are unchecked. About a fifth of the library was added after this comparison: most of its magnets, ordered alloys and semimetals, every crystal of over 24 atoms, and those with Pr, Nd or a noble gas.", "properties": {"valence offset": {"bar": "missed, with a mean error in a change of 0.92 eV, against a bar of 0.35 and 1.76 for predicting no change", "least_change_taken_as_resolved": "0.95 eV"}, "conduction offset": {"bar": "missed, with a mean error in a change of 0.70 eV, against a bar of 0.35 and 1.42 for predicting no change", "least_change_taken_as_resolved": "0.95 eV"}}}, "warnings": ["Only those faces of SrBi₂Ta₂O₉ that have small cells were tried, so it may have one of lower energy.", "Nothing tests how far the two crystals would react in time, or whether this interface could be grown. Other faces, endings or oxygen contents can give very different values."], "caution": "Some of these results are doubtful; see the notes after them.", "substrate": {"formula": "Ag2ZnSnS4", "space_group": "I-42m", "lattice_lengths_A": [5.451, 5.451, 12.152], "face": "(001)", "cells_in_the_ending": 1, "outer_planes_before_relaxing": "Ag, S₂ at 1.6 Å (the cut goes through a plane of Ag₂, and leaves it partly filled, with Ag)", "on_the_relaxed_bare_face": "each element's outermost atom lies at a depth of 0.0 Å for Ag, 0.4 Å for S, 1.8 Å for Zn and 1.9 Å for Sn", "hse06_gap_eV": 1.32, "r2scan_rvv10_gap_without_spin_orbit_coupling_eV": 0.64, "spin_orbit_coupling_included": true, "bare_ionisation_energy_eV": 5.62, "bare_electron_affinity_eV": 4.3}, "film": {"formula": "SrBi2Ta2O9", "space_group": "Cmc2_1", "lattice_lengths_A": [24.755, 5.533, 5.518], "face": "(100)", "cells_in_the_ending": 1, "outer_planes_before_relaxing": "O₂, Bi₂ at 1.3 Å, O₂ at 2.3 Å (the cut goes through a plane of O₄, and leaves it partly filled, with O₂)", "on_the_relaxed_bare_face": "each element's outermost atom lies at a depth of 0.0 Å for O, 1.1 Å for Bi, 4.2 Å for Ta and 6.3 Å for Sr", "note": "The lattice lengths are the unstrained crystal's, and the bare levels the strained film's.", "hse06_gap_eV": 3.74, "r2scan_rvv10_gap_without_spin_orbit_coupling_eV": 2.9, "spin_orbit_coupling_included": true, "bare_ionisation_energy_eV": 8.53, "bare_electron_affinity_eV": 4.8}, "fit": "1 cell of SrBi₂Ta₂O₉(100) on 1 of Ag₂ZnSnS₄(001), with [010] along [100], in 29.7 Å² and 88 atoms; the film is strained by −1.2% and −1.5% in the plane and +1.3% along its normal", "values": {"valence_offset_eV": -2.63, "conduction_offset_eV": -0.22, "work_of_separation_J_per_m2": 0.51, "shortest_distance_across_A": 2.49, "interface_dipole_eV": 0.28, "alignment": "staggered (type II), with the lower conduction edge in SrBi₂Ta₂O₉ and the higher valence edge in Ag₂ZnSnS₄"}, "standard_errors": {}, "definitions": {"valence_offset_eV": "The film's valence edge less the substrate's.", "conduction_offset_eV": "The film's conduction edge less the substrate's.", "work_of_separation_J_per_m2": "The energy to part the interface into two relaxed slabs, with the film still strained.", "shortest_distance_across_A": "The shortest distance between an atom of the substrate and one of the film.", "interface_dipole_eV": "How far joining raises the film's levels against the substrate's, from where a common vacuum level puts them."}, "search": ["the learned potential PET-MAD, with D3's dispersion, relaxed 32 placings, and has a work of separation of 0.55 J/m² for this one", "Ag₂ZnSnS₄ ends, before relaxing and in one cell of its face, in Ag, S₂ at 1.6 Å (the cut goes through a plane of Ag₂, and leaves it partly filled, with Ag)", "SrBi₂Ta₂O₉ ends, before relaxing and in one cell of its face, in O₂, Bi₂ at 1.3 Å, O₂ at 2.3 Å (the cut goes through a plane of O₄, and leaves it partly filled, with O₂)"], "other_endings": [], "bonding": "shortest distance across 2.49 Å (O–Ag, the film's atom first); contacts within 1.17 times their covalent radii and 0.7 Å of both atoms' shortest: none", "structure": {"cell_A": [[5.451, 0.0, 0.0], [0.0, 5.451, 0.0], [0.0, 0.0, 64.0]], "symbols": "Ag S S Zn Sn S S Ag Ag S S Zn Sn S S Ag Ag S S Zn Sn S S Ag Ag S S Zn Sn S S Ag O O Bi Bi O O Ta Ta O O O O Sr Sr O O O O O O Ta Ta O O Bi Bi O O O O Bi Bi O O Ta Ta O O O O Sr Sr O O O O Ta Ta O O O O Bi Bi O O", "substrate_atoms": 32, "positions_from_the_learned_potential_A": [[2.72, 0.0, 7.35], [1.13, 1.62, 7.76], [4.31, 3.84, 7.76], [2.72, 2.73, 9.15], [5.45, 0.0, 9.21], [4.03, 1.4, 10.6], [1.42, 4.07, 10.6], [0.0, 2.73, 12.24], [2.73, 0.0, 12.24], [4.12, 4.12, 13.88], [1.33, 1.33, 13.88], [0.0, 0.0, 15.28], [2.73, 2.73, 15.28], [1.33, 4.12, 16.68], [4.12, 1.33, 16.68], [2.73, 0.0, 18.32], [0.0, 2.73, 18.32], [1.4, 1.4, 19.96], [4.05, 4.05, 19.96], [2.73, 2.73, 21.35], [0.0, 0.0, 21.35], [4.05, 1.4, 22.75], [1.4, 4.05, 22.75], [0.0, 2.73, 24.39], [2.73, 0.0, 24.39], [4.16, 4.12, 26.02], [1.3, 1.34, 26.02], [5.45, 0.01, 27.47], [2.74, 2.72, 27.41], [1.57, 4.32, 28.83], [3.86, 1.11, 28.82], [0.03, 2.66, 29.51], [3.78, 3.99, 56.65], [3.03, 1.26, 56.64], [4.37, 0.17, 55.56], [2.44, 2.9, 55.56], [4.15, 2.53, 54.23], [2.68, 5.25, 54.23], [4.74, 2.55, 52.44], [2.08, 5.28, 52.43], [0.56, 1.03, 52.51], [0.82, 3.76, 52.5], [3.5, 3.96, 51.95], [3.33, 1.24, 51.96], [2.06, 2.62, 50.33], [4.78, 5.34, 50.32], [1.83, 5.24, 50.33], [5.0, 2.49, 50.33], [3.28, 1.28, 48.58], [3.53, 3.99, 48.59], [0.86, 3.71, 48.22], [0.5, 0.98, 48.19], [2.06, 5.28, 48.19], [4.77, 2.55, 48.19], [2.38, 5.21, 46.34], [4.45, 2.52, 46.33], [2.24, 2.87, 45.33], [4.68, 0.14, 45.31], [0.76, 4.11, 44.08], [0.67, 1.38, 44.07], [3.39, 1.38, 44.04], [3.49, 4.11, 44.03], [1.96, 0.14, 42.8], [4.97, 2.87, 42.78], [1.73, 2.52, 41.78], [5.11, 5.21, 41.77], [2.05, 2.56, 39.92], [4.79, 5.28, 39.92], [3.22, 0.97, 39.92], [3.59, 3.71, 39.9], [0.81, 4.0, 39.51], [0.55, 1.28, 39.53], [4.78, 2.62, 37.78], [2.05, 5.34, 37.78], [4.55, 5.24, 37.78], [2.27, 2.49, 37.78], [0.6, 1.25, 36.15], [0.78, 3.97, 36.17], [4.81, 5.26, 35.7], [2.01, 2.54, 35.68], [3.54, 3.75, 35.6], [3.3, 1.04, 35.59], [5.42, 5.3, 33.91], [1.4, 2.61, 33.87], [4.93, 2.18, 32.94], [1.36, 4.88, 32.23], [0.56, 1.18, 31.5], [5.17, 3.81, 31.63]], "relaxed_positions_A": [[2.72, 0.0, 7.35], [1.13, 1.62, 7.76], [4.31, 3.84, 7.76], [2.72, 2.73, 9.15], [5.45, 0.0, 9.21], [4.03, 1.4, 10.6], [1.42, 4.07, 10.6], [0.0, 2.73, 12.24], [2.73, 0.0, 12.24], [4.12, 4.12, 13.88], [1.33, 1.33, 13.88], [0.0, 0.0, 15.28], [2.73, 2.73, 15.28], [1.33, 4.12, 16.68], [4.12, 1.33, 16.68], [2.73, 0.0, 18.32], [0.0, 2.73, 18.32], [1.4, 1.4, 19.96], [4.05, 4.05, 19.96], [2.73, 2.73, 21.35], [0.0, 0.0, 21.35], [4.05, 1.4, 22.75], [1.4, 4.05, 22.75], [0.0, 2.73, 24.39], [2.73, 0.0, 24.39], [4.14, 4.12, 26.04], [1.29, 1.34, 26.04], [5.41, 0.03, 27.5], [2.72, 2.73, 27.44], [1.56, 4.35, 28.87], [3.81, 1.11, 28.86], [0.03, 2.65, 29.44], [3.82, 3.96, 56.6], [3.08, 1.23, 56.6], [4.42, 0.14, 55.52], [2.49, 2.87, 55.51], [4.2, 2.51, 54.19], [2.72, 5.22, 54.18], [4.79, 2.52, 52.4], [2.13, 5.25, 52.39], [0.6, 1.0, 52.47], [0.86, 3.73, 52.46], [3.54, 3.93, 51.91], [3.37, 1.21, 51.92], [2.1, 2.59, 50.28], [4.82, 5.31, 50.28], [1.87, 5.21, 50.28], [5.04, 2.46, 50.28], [3.33, 1.25, 48.54], [3.57, 3.97, 48.55], [0.9, 3.69, 48.17], [0.55, 0.95, 48.14], [2.11, 5.25, 48.14], [4.82, 2.53, 48.15], [2.43, 5.18, 46.29], [4.5, 2.49, 46.29], [2.29, 2.84, 45.29], [4.73, 0.11, 45.27], [0.81, 4.08, 44.03], [0.71, 1.35, 44.03], [3.44, 1.35, 43.99], [3.53, 4.08, 43.99], [2.0, 0.12, 42.76], [5.01, 2.84, 42.73], [1.77, 2.49, 41.73], [5.16, 5.18, 41.73], [2.09, 2.53, 39.87], [4.84, 5.25, 39.88], [3.27, 0.94, 39.88], [3.64, 3.68, 39.86], [0.85, 3.97, 39.47], [0.6, 1.26, 39.49], [4.83, 2.59, 37.74], [2.1, 5.31, 37.74], [4.6, 5.21, 37.74], [2.32, 2.46, 37.74], [0.65, 1.22, 36.11], [0.82, 3.94, 36.13], [4.86, 5.23, 35.64], [2.05, 2.51, 35.62], [3.58, 3.72, 35.55], [3.35, 1.02, 35.54], [5.49, 5.29, 33.86], [1.42, 2.59, 33.82], [4.95, 2.14, 32.89], [1.37, 4.84, 32.07], [0.6, 1.18, 31.43], [5.11, 3.8, 31.62]], "largest_force_eV_per_A": 0.035}, "notes_on_the_results": {"known_limit": "Our DFT code often warns that a k-mesh, which is shifted off Γ, lacks the crystal's symmetry. For 107 bulk crystals with that warning, the HSE06 gaps were within 0.1 eV of VASP's. Its effect on the slabs is untested. ", "warnings": ["Ag₂ZnSnS₄'s bare levels, and so the dipole, are those of its partly filled plane, and may be far from a real surface's. So may the line-up, where the crystals hardly bond.", "In the slab of SrBi₂Ta₂O₉, the elements' potentials have shifted from the bulk's by amounts that differ by 0.33 eV, and their mean places its edges.", "SrBi₂Ta₂O₉'s bare levels, and so the dipole, are those of its partly filled plane, and may be far from a real surface's. So may the line-up, where the crystals hardly bond."]}, "run_times": ["structure search with the learned potential PET-MAD and D3 (88 atoms): 237 s on 16 vCPUs (AMD EPYC).", "r²SCAN+rVV10 potentials and edges of a bulk crystal in our DFT code, 2 runs (8 to 28 atoms): 5 to 16 s each on 16 vCPUs (AMD EPYC).", "HSE06 band edges of a bulk crystal in our DFT code (8 atoms): 12 s on 16 vCPUs (AMD EPYC).", "HSE06 band edges of a bulk crystal in our DFT code (28 atoms): 33 s on 60 vCPUs (AMD EPYC).", "r²SCAN+rVV10 relaxation of a slab in our DFT code, 3 runs (32 to 88 atoms): 19 to 420 s each on 16 vCPUs (AMD EPYC, Intel Xeon).", "r²SCAN+rVV10 single point of a slab in our DFT code, 3 runs (32 to 88 atoms): 12 to 84 s each on 16 vCPUs (AMD EPYC)."]}